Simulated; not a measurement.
{"material": "Pnma Na₂S₅(110) on P-4m2 AlInAs₂(112) [zincblende (110)]", "family": "junctions of semiconductors and insulators", "design": {"substrate": "AlInAs2", "film": "Na2S5", "fit": 1}, "method": "One abrupt interface between two stoichiometric slabs in vacuum, at 0 K, with the film strained to the substrate. Indices are on the axes of each space group's standard setting. Each crystal was relaxed beforehand in r²SCAN+rVV10 in VASP. The learned potential PET-MAD ranked its faces and endings, and with D3 chose the arrangement, and but for magnetic metals and some other magnets set the film's thinning and inner displacements and each slab's far face, which DFT holds as they are. r²SCAN+rVV10 in our DFT code (PAW, 480 eV, dipole correction) relaxed up to 6 Å on each side of the interface, and the same atoms of each slab alone, for up to three pairs of endings. The values are those of the pair with the highest work of separation less the cost of its two cuts, which is the potential's less what the bare slabs gain in DFT. Band edges are those of the unstrained bulk crystals in HSE06, plus any spin–orbit shift from r²SCAN in VASP, lined up by the atoms' potentials in each slab's middle, and followed to the interface along any field there.", "check_against_measurements": {"summary": "The valence offsets were compared with published measurements on 103 pairs, whatever face was measured, and the conduction offsets on 40, many of them derived from measured gaps. They were 0.91 and 0.93 eV off (root mean square). Half of the valence offsets were within 0.38 eV, but 19 missed by over 1 eV, and the worst by 3.9 eV. Sorted afterwards, those with a face that is said to be made neutral by a partly filled plane, or with a warning of a field, did no better than predicting no change, and those with a gap of over 6 eV were about 1.2 eV off. The work and the dipole are unchecked. About a fifth of the library was added after this comparison: most of its magnets, ordered alloys and semimetals, every crystal of over 24 atoms, and those with Pr, Nd or a noble gas.", "properties": {"valence offset": {"bar": "missed, with a mean error in a change of 0.92 eV, against a bar of 0.35 and 1.76 for predicting no change", "least_change_taken_as_resolved": "0.95 eV"}, "conduction offset": {"bar": "missed, with a mean error in a change of 0.70 eV, against a bar of 0.35 and 1.42 for predicting no change", "least_change_taken_as_resolved": "0.95 eV"}}}, "warnings": ["AlInAs₂ is a small ordered cell, which stands for a crystal whose mixed atoms are usually disordered. Its gap and band edges may differ from a random one's by a few tenths of an eV.", "Only those faces of Na₂S₅ that have small cells were tried, so it may have one of lower energy.", "Nothing tests how far the two crystals would react in time, or whether this interface could be grown. Other faces, endings or oxygen contents can give very different values."], "caution": "Some of these results are doubtful; see the notes after them.", "substrate": {"formula": "AlInAs2", "space_group": "P-4m2", "lattice_lengths_A": [4.14, 4.14, 5.898], "face": "(112)", "cells_in_the_ending": 1, "outer_planes_before_relaxing": "AlInAs₂, AlInAs₂ at 2.2 Å", "on_the_relaxed_bare_face": "each element's outermost atom lies at a depth of 0.0 Å for As, 0.7 Å for In and 0.8 Å for Al", "hse06_gap_eV": 1.4, "r2scan_rvv10_gap_without_spin_orbit_coupling_eV": 1.22, "spin_orbit_coupling_included": true, "bare_ionisation_energy_eV": 5.35, "bare_electron_affinity_eV": 3.95}, "film": {"formula": "Na2S5", "space_group": "Pnma", "lattice_lengths_A": [7.573, 14.385, 5.74], "face": "(110)", "cells_in_the_ending": 1, "outer_planes_before_relaxing": "NaS, S at 0.9 Å, S₃ at 1.5 Å, Na₂ at 2.2 Å (the cut goes through a plane of NaS₂, and leaves it partly filled, with NaS)", "on_the_relaxed_bare_face": "each element's outermost atom lies at a depth of 0.0 Å for S and 0.3 Å for Na", "note": "The lattice lengths are the unstrained crystal's, and the bare levels the strained film's.", "hse06_gap_eV": 2.78, "r2scan_rvv10_gap_without_spin_orbit_coupling_eV": 1.96, "spin_orbit_coupling_included": false, "bare_ionisation_energy_eV": 5.15, "bare_electron_affinity_eV": 2.37}, "fit": "1 cell of Na₂S₅(110) on 2 of AlInAs₂(112), with [001] along [1-10], in 97.3 Å² and 172 atoms; the film is strained by +2.2% and +2.0% in the plane and −1.5% along its normal", "values": {"valence_offset_eV": -1.06, "conduction_offset_eV": 0.32, "work_of_separation_J_per_m2": 0.57, "shortest_distance_across_A": 2.2, "interface_dipole_eV": -1.26, "alignment": "straddling (type I), with the lower conduction edge in AlInAs₂ and the higher valence edge in AlInAs₂"}, "standard_errors": {}, "definitions": {"valence_offset_eV": "The film's valence edge less the substrate's.", "conduction_offset_eV": "The film's conduction edge less the substrate's.", "work_of_separation_J_per_m2": "The energy to part the interface into two relaxed slabs, with the film still strained.", "shortest_distance_across_A": "The shortest distance between an atom of the substrate and one of the film.", "interface_dipole_eV": "How far joining raises the film's levels against the substrate's, from where a common vacuum level puts them."}, "search": ["the learned potential PET-MAD, with D3's dispersion, relaxed 32 placings, and has a work of separation of 0.55 J/m² for this one", "AlInAs₂ ends, before relaxing and in one cell of its face, in AlInAs₂, AlInAs₂ at 2.2 Å", "Na₂S₅ ends, before relaxing and in one cell of its face, in NaS, S at 0.9 Å, S₃ at 1.5 Å, Na₂ at 2.2 Å (the cut goes through a plane of NaS₂, and leaves it partly filled, with NaS)", "AlInAs₂'s indices are on its ordered cell's axes, and its (112) is the (110) face of its parent zincblende"], "other_endings": [], "bonding": "shortest distance across 2.20 Å (S–Al, the film's atom first); contacts within 1.17 times their covalent radii and 0.7 Å of both atoms' shortest: S–Al 2.1 per nm² at 2.20–2.36 Å, S–As 1.0 per nm² at 2.33 Å, Na–As 2.1 per nm² at 2.84–2.93 Å, S–In 1.0 per nm² at 2.86 Å, Na–In 1.0 per nm² at 3.35 Å", "structure": {"cell_A": [[5.855, 0.0, 0.0], [0.0, 16.621, 0.0], [0.0, 0.0, 56.0]], "symbols": "As In Al As As In Al As As In Al As As In Al As As In Al As As In Al As As In Al As As In Al As As In Al As As In Al As As In Al As As In Al As As In Al As As In Al As As In Al As As In Al As As In Al As As In Al As As In Al As As In Al As As In Al As As In Al As S Na S S S S Na Na S S S S S Na Na S S S S S Na Na S S S S S Na Na S S S S S Na Na S S S S S Na Na S S S S S Na Na S S S S S Na Na S S S S S Na Na S S S S S Na Na S S S S S Na Na S S S S Na S", "substrate_atoms": 88, "positions_from_the_learned_potential_A": [[4.31, 1.82, 6.61], [5.43, 4.05, 7.37], [5.42, 8.14, 7.41], [4.11, 6.2, 6.78], [1.46, 8.08, 8.93], [2.95, 1.93, 8.88], [2.93, 6.1, 8.94], [1.48, 4.1, 9.13], [4.37, 6.02, 10.97], [5.83, 8.2, 11.11], [5.84, 4.03, 11.1], [4.35, 2.05, 11.14], [1.46, 3.96, 13.07], [2.93, 6.12, 13.16], [2.93, 1.97, 13.16], [1.46, 8.29, 13.25], [4.39, 1.9, 15.14], [5.85, 4.06, 15.23], [0.0, 8.22, 15.23], [4.39, 6.23, 15.32], [1.46, 8.14, 17.22], [2.93, 2.0, 17.31], [2.93, 6.16, 17.31], [1.46, 4.17, 17.4], [4.39, 6.08, 19.3], [0.0, 8.25, 19.39], [5.85, 4.09, 19.39], [4.39, 2.11, 19.48], [1.46, 4.02, 21.38], [2.93, 6.19, 21.47], [2.93, 2.03, 21.47], [1.46, 0.04, 21.56], [4.39, 1.97, 23.44], [5.85, 4.15, 23.54], [5.85, 8.29, 23.53], [4.38, 6.31, 23.64], [1.48, 8.2, 25.5], [2.99, 2.15, 25.66], [2.95, 6.19, 25.68], [1.45, 4.25, 25.7], [4.12, 6.08, 27.82], [5.74, 0.25, 27.38], [5.75, 4.28, 27.61], [4.32, 2.28, 27.89], [4.31, 10.13, 6.61], [5.43, 12.36, 7.37], [5.42, 16.45, 7.41], [4.11, 14.51, 6.78], [1.46, 16.39, 8.93], [2.95, 10.24, 8.88], [2.93, 14.41, 8.94], [1.48, 12.41, 9.13], [4.37, 14.33, 10.97], [5.83, 16.51, 11.11], [5.84, 12.34, 11.1], [4.35, 10.36, 11.14], [1.46, 12.27, 13.07], [2.93, 14.44, 13.16], [2.93, 10.28, 13.16], [1.46, 16.6, 13.25], [4.39, 10.21, 15.14], [5.85, 12.37, 15.23], [0.0, 16.53, 15.23], [4.39, 14.54, 15.32], [1.46, 16.45, 17.22], [2.93, 10.31, 17.31], [2.93, 14.47, 17.31], [1.46, 12.48, 17.4], [4.39, 14.39, 19.3], [0.0, 16.56, 19.39], [5.85, 12.4, 19.39], [4.39, 10.42, 19.48], [1.46, 12.33, 21.38], [2.93, 14.5, 21.47], [2.93, 10.34, 21.47], [1.46, 8.35, 21.56], [4.35, 10.26, 23.49], [0.04, 12.38, 23.6], [5.83, 16.61, 23.51], [4.43, 14.57, 23.58], [1.54, 16.56, 25.44], [2.96, 10.38, 25.75], [2.88, 14.5, 25.49], [1.44, 12.53, 25.83], [4.45, 14.51, 27.37], [5.41, 8.24, 27.26], [5.71, 12.34, 27.82], [4.22, 10.41, 28.04], [4.66, 14.76, 49.39], [2.33, 13.15, 49.05], [3.08, 15.68, 48.46], [5.55, 13.42, 48.07], [4.82, 7.78, 47.94], [4.59, 11.55, 48.09], [0.94, 9.61, 47.1], [3.88, 1.31, 46.98], [3.23, 7.76, 46.68], [2.99, 11.68, 46.77], [2.35, 5.85, 46.69], [0.3, 16.27, 46.13], [4.85, 3.67, 46.0], [2.68, 14.46, 45.9], [5.62, 6.45, 45.45], [1.85, 0.64, 45.21], [3.23, 4.66, 45.22], [5.23, 15.09, 44.68], [5.81, 9.26, 44.58], [0.3, 13.22, 44.6], [3.87, 11.32, 44.0], [0.97, 3.09, 43.97], [1.6, 9.45, 43.35], [1.93, 13.36, 43.33], [2.52, 7.57, 43.26], [4.55, 1.46, 42.83], [0.01, 5.42, 42.71], [2.14, 16.18, 42.66], [5.07, 8.25, 42.01], [2.94, 2.4, 41.95], [1.62, 6.36, 41.84], [5.45, 0.24, 41.41], [4.85, 11.06, 41.33], [4.54, 14.99, 41.32], [0.96, 13.12, 40.68], [3.89, 4.81, 40.69], [3.24, 11.24, 40.05], [2.93, 15.17, 40.04], [2.33, 9.37, 39.96], [0.31, 3.25, 39.53], [4.84, 7.21, 39.41], [2.71, 1.36, 39.36], [5.64, 10.06, 38.71], [1.91, 4.22, 38.66], [3.24, 8.17, 38.53], [5.26, 2.05, 38.1], [5.85, 12.87, 38.03], [0.32, 0.18, 38.01], [3.89, 14.92, 37.38], [0.97, 6.62, 37.38], [1.6, 13.05, 36.75], [1.93, 0.35, 36.73], [2.52, 11.18, 36.66], [4.55, 5.07, 36.23], [0.01, 9.03, 36.11], [2.14, 3.16, 36.06], [5.07, 11.86, 35.41], [2.94, 6.01, 35.35], [1.62, 9.97, 35.24], [5.45, 3.85, 34.81], [4.85, 14.67, 34.73], [4.45, 2.04, 34.6], [0.98, 0.13, 34.05], [3.79, 8.38, 34.22], [3.29, 14.76, 33.38], [2.83, 2.27, 33.32], [2.35, 12.89, 33.38], [0.12, 6.93, 32.98], [4.71, 10.62, 32.9], [2.4, 5.14, 32.74], [5.61, 13.13, 32.47], [1.76, 7.88, 32.19], [3.18, 11.65, 31.94], [4.92, 6.06, 31.41], [0.01, 0.72, 31.32], [5.8, 4.22, 31.04], [3.56, 2.35, 30.63], [0.72, 10.05, 30.84], [1.33, 0.66, 29.77], [1.3, 4.39, 29.47], [2.58, 15.58, 30.28], [0.51, 12.59, 29.92], [5.29, 15.01, 30.13], [2.64, 14.14, 28.86]], "relaxed_positions_A": [[4.31, 1.82, 6.61], [5.43, 4.05, 7.37], [5.42, 8.14, 7.41], [4.11, 6.2, 6.78], [1.46, 8.08, 8.93], [2.95, 1.93, 8.88], [2.93, 6.1, 8.94], [1.48, 4.1, 9.13], [4.37, 6.02, 10.97], [5.83, 8.2, 11.11], [5.84, 4.03, 11.1], [4.35, 2.05, 11.14], [1.46, 3.96, 13.07], [2.93, 6.12, 13.16], [2.93, 1.97, 13.16], [1.46, 8.29, 13.25], [4.39, 1.9, 15.14], [5.85, 4.06, 15.23], [0.0, 8.22, 15.23], [4.39, 6.23, 15.32], [1.46, 8.14, 17.22], [2.93, 2.0, 17.31], [2.93, 6.16, 17.31], [1.46, 4.17, 17.4], [4.39, 6.08, 19.3], [0.0, 8.25, 19.39], [5.85, 4.09, 19.39], [4.39, 2.11, 19.48], [1.46, 4.02, 21.38], [2.93, 6.19, 21.47], [2.93, 2.03, 21.47], [1.46, 0.04, 21.56], [4.39, 1.98, 23.45], [5.85, 4.15, 23.54], [5.85, 8.28, 23.54], [4.37, 6.3, 23.65], [1.47, 8.19, 25.52], [2.98, 2.15, 25.65], [2.95, 6.19, 25.7], [1.44, 4.25, 25.7], [4.09, 6.1, 27.87], [5.74, 0.28, 27.36], [5.73, 4.29, 27.61], [4.3, 2.29, 27.9], [4.31, 10.13, 6.61], [5.43, 12.36, 7.37], [5.42, 16.45, 7.41], [4.11, 14.51, 6.78], [1.46, 16.39, 8.93], [2.95, 10.24, 8.88], [2.93, 14.41, 8.94], [1.48, 12.41, 9.13], [4.37, 14.33, 10.97], [5.83, 16.51, 11.11], [5.84, 12.34, 11.1], [4.35, 10.36, 11.14], [1.46, 12.27, 13.07], [2.93, 14.44, 13.16], [2.93, 10.28, 13.16], [1.46, 16.6, 13.25], [4.39, 10.21, 15.14], [5.85, 12.37, 15.23], [0.0, 16.53, 15.23], [4.39, 14.54, 15.32], [1.46, 16.45, 17.22], [2.93, 10.31, 17.31], [2.93, 14.47, 17.31], [1.46, 12.48, 17.4], [4.39, 14.39, 19.3], [0.0, 16.56, 19.39], [5.85, 12.4, 19.39], [4.39, 10.42, 19.48], [1.46, 12.33, 21.38], [2.93, 14.5, 21.47], [2.93, 10.34, 21.47], [1.46, 8.35, 21.56], [4.35, 10.25, 23.5], [0.04, 12.36, 23.59], [5.83, 16.61, 23.51], [4.43, 14.56, 23.59], [1.54, 16.56, 25.43], [2.97, 10.35, 25.76], [2.88, 14.49, 25.48], [1.44, 12.51, 25.84], [4.48, 14.52, 27.35], [5.42, 8.23, 27.3], [5.71, 12.32, 27.84], [4.23, 10.39, 28.08], [4.65, 14.71, 49.4], [2.32, 13.1, 49.06], [3.07, 15.63, 48.47], [5.54, 13.37, 48.08], [4.81, 7.73, 47.95], [4.57, 11.5, 48.1], [0.93, 9.57, 47.12], [3.87, 1.27, 46.99], [3.22, 7.72, 46.7], [2.98, 11.63, 46.78], [2.34, 5.81, 46.7], [0.28, 16.22, 46.14], [4.84, 3.63, 46.01], [2.67, 14.42, 45.91], [5.61, 6.4, 45.47], [1.83, 0.6, 45.22], [3.22, 4.62, 45.23], [5.22, 15.04, 44.69], [5.8, 9.21, 44.59], [0.29, 13.17, 44.61], [3.86, 11.27, 44.01], [0.96, 3.04, 43.98], [1.59, 9.4, 43.36], [1.91, 13.32, 43.35], [2.51, 7.52, 43.27], [4.54, 1.41, 42.84], [-0.0, 5.38, 42.72], [2.13, 16.13, 42.67], [5.06, 8.21, 42.02], [2.92, 2.35, 41.97], [1.61, 6.31, 41.85], [5.44, 0.2, 41.42], [4.84, 11.02, 41.34], [4.52, 14.94, 41.33], [0.95, 13.07, 40.69], [3.88, 4.76, 40.7], [3.23, 11.2, 40.06], [2.91, 15.12, 40.05], [2.31, 9.32, 39.97], [0.3, 3.2, 39.54], [4.83, 7.16, 39.43], [2.7, 1.31, 39.37], [5.63, 10.01, 38.72], [1.9, 4.17, 38.67], [3.23, 8.12, 38.55], [5.25, 2.01, 38.11], [5.84, 12.82, 38.04], [0.31, 0.13, 38.02], [3.88, 14.88, 37.4], [0.95, 6.57, 37.4], [1.59, 13.01, 36.76], [1.91, 0.3, 36.75], [2.51, 11.13, 36.67], [4.54, 5.02, 36.24], [-0.0, 8.98, 36.12], [2.13, 3.12, 36.07], [5.06, 11.82, 35.42], [2.92, 5.96, 35.37], [1.61, 9.92, 35.25], [5.44, 3.81, 34.82], [4.84, 14.62, 34.74], [4.41, 2.01, 34.65], [0.98, 0.1, 34.04], [3.78, 8.34, 34.2], [3.31, 14.73, 33.35], [2.8, 2.26, 33.35], [2.34, 12.87, 33.39], [0.13, 6.92, 33.0], [4.69, 10.6, 32.9], [2.41, 5.15, 32.69], [5.62, 13.11, 32.44], [1.75, 7.91, 32.21], [3.16, 11.63, 31.96], [4.93, 6.07, 31.43], [0.04, 0.71, 31.36], [5.8, 4.2, 31.06], [3.57, 2.32, 30.65], [0.64, 10.02, 30.77], [1.35, 0.67, 29.79], [1.3, 4.35, 29.5], [2.6, 15.57, 30.27], [0.51, 12.58, 29.93], [5.33, 15.03, 30.1], [2.7, 14.19, 28.8]], "largest_force_eV_per_A": 0.035}, "notes_on_the_results": {"warnings": ["Na₂S₅'s bare levels, and so the dipole, are those of its partly filled plane, and may be far from a real surface's. So may the line-up, where the crystals hardly bond.", "The joined cell has rearranged, moving an atom of Na in Na₂S₅ by 1.4 Å, and another search could end elsewhere.", "The crystals have begun to react or mix, and the values include that. These atoms have lost at least half of their shortest bonds to their own crystal, and are bonded to the other: 1 S of Na₂S₅ (from S to Al) and 1 S of Na₂S₅ (from S to As)."]}, "run_times": ["structure search with the learned potential PET-MAD and D3 (172 atoms): 300 s on 16 vCPUs (AMD EPYC).", "r²SCAN+rVV10 potentials and edges of a bulk crystal in our DFT code, 2 runs (4 to 28 atoms): 4 to 12 s each on 16 vCPUs (AMD EPYC).", "HSE06 band edges of a bulk crystal in our DFT code (4 atoms): 7 s on 16 vCPUs (AMD EPYC).", "HSE06 band edges of a bulk crystal in our DFT code (28 atoms): 9 s on 60 vCPUs (AMD EPYC).", "r²SCAN+rVV10 relaxation of a slab in our DFT code, 3 runs (84 to 172 atoms): 144 to 1,217 s each on 16 vCPUs (Intel Xeon).", "r²SCAN+rVV10 single point of a slab in our DFT code, 3 runs (84 to 172 atoms): 57 to 370 s each on 16 vCPUs (Intel Xeon)."]}